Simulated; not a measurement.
{"formula": "MgAs2O6", "space_group": "P6_3/mcm", "property": "phonon spectrum", "method": {"name": "harmonic phonons by finite displacements in r²SCAN", "program": "The DFT code for the forces and phonopy 4.13 for the interpolation, with our own scripts for the force constants and sums", "known_error": "In our tests of r²SCAN on insulators without moments, the highest optical frequency at Γ, without any longitudinal shift, was typically 1.3% from the measured one (91 crystals) and the entropy at 298 K 1.2% (62), with nine in ten within about 6 and 4%, but one soft polar mode was 30% too low."}, "notes": ["The force constants are from frozen waves at 4 distinct wavevectors, on a superlattice that is at least 9 Å across.", "The LO–TO splitting is from Born charges and ε∞ found by perturbation theory with r²SCAN.", "The sums over the modes are given whether or not the crystal survives to each temperature, and leave out anharmonicity and thermal expansion.", "An instability between the calculated wavevectors could be missed, as could a weak one to a uniform strain.", "The Debye temperature is that of a Debye spectrum with the same mean frequency, and can lie far from the usual one, which rests on the sound waves.", "The dispersion's lines are in the reciprocal axes of the conventional cell, and run from Γ up to the wave that doubles the primitive cell. A point with * is interpolated, which is least sure for the lowest branches, and can make a real mode imaginary. At ζ = 0 the longitudinal modes have their shift for that direction. On a superlattice under 10 Å across, a low mode with * can be off by half or more, as one was in our test of HfVGe.", "The remaining notes are on the crystal's structure and ground state.", "The gap in r²SCAN is typically 20 to 30% too narrow, by our tests."], "caution": "Some of these results are doubtful; see the notes after them.", "structure": {"cell": {"a": 4.751, "c": 9.483}, "sites": [["Mg", "2a", 0, 0, 0.25], ["As", "4d", "1/3", "2/3", 0], ["O", "12k", 0.363, 0, 0.1072]], "relaxed_in": "r²SCAN", "starting_structure": "a guess, made by putting other elements into another crystal's structure, and relaxing or resizing it with learned potentials"}, "values": {"has_imaginary_modes": null, "highest_frequency_cm-1": 799, "optical_frequencies_at_gamma_cm-1": [18, 18, 174, 199, 201, 201, 206, 214, 214, 234, 278, 278, 314, 314, 338, 341, 352, 366, 366, 391, 391, 419, 419, 427, 427, 428, 441, 525, 525, 538, 538, 550, 550, 582, 582, 601, 601, 631, 631, 638, 651, 672, 705, 713, 731, 741, 741, 743, 764, 764, 799], "frequencies_at_zone_boundary_cm-1": {"A": [13, 13, 13, 13, 118, 118, 203, 203, 207, 207, 207, 207, 294, 294, 294, 294, 337, 337, 356, 356, 382, 382, 382, 382, 423, 423, 423, 423, 435, 435, 531, 531, 531, 531, 568, 568, 568, 568, 613, 613, 613, 613, 644, 644, 709, 709, 736, 736, 754, 754, 754, 754, 795, 795], "M": [105, 131, 138, 139, 150, 187, 203, 205, 212, 217, 230, 241, 272, 273, 289, 300, 303, 304, 311, 323, 332, 348, 351, 364, 375, 384, 436, 460, 469, 506, 512, 526, 531, 554, 579, 604, 610, 620, 633, 636, 653, 660, 664, 672, 699, 699, 717, 729, 738, 742, 750, 750, 755, 774], "L": [123, 123, 147, 147, 167, 167, 203, 203, 218, 218, 228, 228, 284, 284, 286, 286, 299, 299, 323, 323, 331, 331, 363, 363, 375, 375, 448, 448, 490, 490, 517, 517, 542, 542, 597, 597, 631, 631, 640, 640, 645, 645, 646, 646, 709, 709, 726, 726, 740, 740, 745, 745, 766, 766]}, "dispersion_cm-1": {"(ζ, 0, 0)": {"ζ = 0": [0, 0, 0, 18, 18, 174, 199, 201, 201, 206, 214, 234, 234, 278, 278, 314, 314, 338, 341, 352, 366, 366, 391, 419, 419, 427, 427, 428, 441, 480, 525, 525, 538, 538, 550, 550, 582, 601, 601, 631, 631, 638, 651, 672, 705, 713, 731, 741, 741, 743, 764, 764, 780, 799], "ζ = 1/4*": [48, 86, 90, 154, 157, 167, 190, 194, 205, 207, 222, 230, 231, 263, 273, 288, 310, 319, 322, 340, 366, 372, 385, 394, 394, 418, 425, 442, 453, 495, 525, 526, 551, 553, 565, 582, 584, 601, 617, 639, 646, 648, 651, 660, 706, 717, 730, 737, 741, 742, 743, 755, 773, 781], "ζ = 1/2": [105, 131, 138, 139, 150, 187, 203, 205, 212, 217, 230, 241, 272, 273, 289, 300, 303, 304, 311, 323, 332, 348, 351, 364, 375, 384, 436, 460, 469, 506, 512, 526, 531, 554, 579, 604, 610, 620, 633, 636, 653, 660, 664, 672, 699, 699, 717, 729, 738, 742, 750, 750, 755, 774]}, "(ζ, ζ, 0)": {"ζ = 0": [0, 0, 0, 18, 18, 174, 199, 201, 201, 206, 214, 234, 234, 278, 278, 314, 314, 338, 341, 352, 366, 366, 391, 419, 419, 427, 427, 428, 441, 480, 525, 525, 538, 538, 550, 550, 582, 601, 601, 631, 631, 638, 651, 672, 705, 713, 731, 741, 741, 743, 764, 764, 780, 799], "ζ = 1/3*": [143, 143, 165, 165, 176, 185, 191, 191, 209, 230, 231, 231, 250, 250, 258, 280, 280, 308, 325, 325, 361, 361, 383, 383, 383, 395, 401, 401, 479, 495, 510, 515, 568, 575, 577, 577, 623, 623, 626, 626, 661, 671, 671, 679, 679, 716, 720, 720, 733, 733, 745, 751, 751, 780], "ζ = 1/2": [105, 131, 138, 139, 150, 187, 203, 205, 212, 217, 230, 241, 272, 273, 289, 300, 303, 304, 311, 323, 332, 348, 351, 364, 375, 384, 436, 460, 469, 506, 512, 526, 531, 554, 579, 604, 610, 620, 633, 636, 653, 660, 664, 672, 699, 699, 717, 729, 738, 742, 750, 750, 755, 774]}, "(0, 0, ζ)": {"ζ = 0": [0, 0, 0, 18, 18, 174, 199, 201, 201, 206, 214, 214, 278, 278, 314, 314, 328, 338, 352, 364, 366, 366, 391, 391, 419, 419, 427, 427, 428, 441, 525, 525, 538, 538, 550, 550, 582, 582, 601, 601, 631, 631, 638, 651, 705, 713, 731, 741, 741, 743, 764, 764, 791, 799], "ζ = 1/4*": [7, 7, 17, 17, 62, 158, 200, 203, 203, 205, 212, 212, 282, 282, 307, 307, 331, 340, 351, 362, 372, 372, 389, 389, 420, 420, 426, 426, 431, 440, 527, 527, 536, 536, 556, 556, 579, 579, 604, 604, 625, 625, 639, 649, 706, 712, 732, 741, 745, 745, 761, 761, 792, 798], "ζ = 1/2": [13, 13, 13, 13, 118, 118, 203, 203, 207, 207, 207, 207, 294, 294, 294, 294, 337, 337, 356, 356, 382, 382, 382, 382, 423, 423, 423, 423, 435, 435, 531, 531, 531, 531, 568, 568, 568, 568, 613, 613, 613, 613, 644, 644, 709, 709, 736, 736, 754, 754, 754, 754, 795, 795]}}, "density_of_states": {"bin_width_cm-1": 40, "percent_of_modes": [0, 1, 2, 5, 6, 9, 5, 7, 6, 7, 5, 2, 4, 5, 5, 7, 7, 5, 11, 3]}, "mean_frequency_cm-1": 450, "mean_frequency_by_element_cm-1": {"Mg": 231, "As": 328, "O": 527}, "debye_temperature_of_the_mean_frequency_K": 863, "widest_gap_cm-1": 0, "zero_point_energy_meV_per_atom": 83.7, "vibrational_free_energy_meV_per_atom": {"50 K": 84, "100 K": 83, "200 K": 77, "298 K": 66, "600 K": -1, "1000 K": -144}, "vibrational_entropy_J_per_K_mol_atoms": {"50 K": 0.5, "100 K": 2.5, "200 K": 8.3, "298 K": 14.1, "600 K": 28.0, "1000 K": 39.9}, "isochoric_heat_capacity_J_per_K_mol_atoms": {"50 K": 1.3, "100 K": 5.0, "200 K": 12.1, "298 K": 16.8, "600 K": 22.3, "1000 K": 23.9}, "isochoric_specific_heat_at_298_K_J_per_g_K": 0.561, "mean_on_site_force_constant_N_per_m": {"Mg": 85, "As": 636, "O": 294}, "rms_displacement_along_one_axis_at_298_K_Å": null, "rms_displacement_along_one_axis_at_0_K_Å": null, "rms_displacement_by_axis_at_298_K_Å": null}, "ground_state": {"method": "r²SCAN", "program": "dft", "energy_above_hull_meV_per_atom": 47, "magnetic_order": "none"}, "notes_on_the_results": {"notes": ["The mode of 13 cm⁻¹ at A is within the calculation's noise of zero, and so might be imaginary.", "The optical frequencies at Γ are without the shift of the longitudinal modes, which takes none above the highest.", "The zone's boundary is listed only where a wave doubles the cell. The softest mode there has 57% of its kinetic energy on As and 38% on O, and moves the atoms mostly perpendicular to c.", "The spectrum has no gap wider than 6 cm⁻¹.", "A mode at Γ or on the zone's boundary is too soft, beside the calculation's noise, to be sure of its frequency or that it's real, so the displacements are unsettled and may be far off, and the sums at 50 to 200 K are less sure than the rest.", "The remaining notes are on the crystal's structure and ground state.", "The crystal lies 47 meV per atom above another structure of this formula, one built by analogy with a form of CaAs₂O₆, in space group P-31m."]}, "run_times": {"this_property": ["r²SCAN single point (18 atoms, 144 k-points): 12 s on 4 vCPUs (AMD EPYC).", "r²SCAN single point, 27 runs: from 11 s (18 atoms, 144 k-points) to 25 s (36 atoms, 72 k-points) on 16 vCPUs, summing to 8.4 min.", "r²SCAN DFPT permittivity and Born charges with their ground state (18 atoms, 75 k-points, further k-points of its own for the field's response): 11 s on 16 vCPUs (AMD EPYC).", "phonopy, phonon spectrum and thermal properties from given force constants (18 atoms): 3 s on 4 vCPUs (AMD EPYC).", "phonopy, phonon density of states from given force constants (18 atoms): 2 s on 4 vCPUs (AMD EPYC).", "phonopy, phonon dispersion from given force constants (18 atoms): 2 s on 4 vCPUs (AMD EPYC).", "Together these used 2.3 vCPU-hours."]}}